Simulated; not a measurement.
{"material": "R-3m SmSI(0001) on Cmc2₁ Ca₃Ti₂O₇(100)", "family": "junctions of semiconductors and insulators", "design": {"substrate": "Ca3Ti2O7", "film": "SmSI", "fit": 1}, "method": "One abrupt interface between two stoichiometric slabs in vacuum, at 0 K, with the film strained to the substrate. Indices are on the axes of each space group's standard setting. Each crystal was relaxed beforehand in r²SCAN+rVV10 in VASP. The learned potential PET-MAD ranked its faces and endings, and with D3 chose the arrangement, and but for magnetic metals and some other magnets set the film's thinning and inner displacements and each slab's far face, which DFT holds as they are. r²SCAN+rVV10 in our DFT code (PAW, 480 eV, dipole correction) relaxed up to 6 Å on each side of the interface, and the same atoms of each slab alone, for up to three pairs of endings. The values are those of the pair with the highest work of separation less the cost of its two cuts, which is the potential's less what the bare slabs gain in DFT. Band edges are those of the unstrained bulk crystals in HSE06, plus any spin–orbit shift from r²SCAN in VASP, lined up by the atoms' potentials in each slab's middle, and followed to the interface along any field there.", "check_against_measurements": {"summary": "The valence offsets were compared with published measurements on 103 pairs, whatever face was measured, and the conduction offsets on 40, many of them derived from measured gaps. They were 0.91 and 0.93 eV off (root mean square). Half of the valence offsets were within 0.38 eV, but 19 missed by over 1 eV, and the worst by 3.9 eV. Sorted afterwards, those with a face that is said to be made neutral by a partly filled plane, or with a warning of a field, did no better than predicting no change, and those with a gap of over 6 eV were about 1.2 eV off. The work and the dipole are unchecked. About a fifth of the library was added after this comparison: most of its magnets, ordered alloys and semimetals, every crystal of over 24 atoms, and those with Pr, Nd or a noble gas.", "properties": {"valence offset": {"bar": "missed, with a mean error in a change of 0.92 eV, against a bar of 0.35 and 1.76 for predicting no change", "least_change_taken_as_resolved": "0.95 eV"}, "conduction offset": {"bar": "missed, with a mean error in a change of 0.70 eV, against a bar of 0.35 and 1.42 for predicting no change", "least_change_taken_as_resolved": "0.95 eV"}}}, "known_limit": "Where our DFT code holds a lanthanide's 4f shell in the core, it uses pslibrary's PAW files with an added f projector. That projector was set by agreement with VASP, so a repeat in VASP isn't wholly independent. Our DFT code often warns that a k-mesh, which is shifted off Γ, lacks the crystal's symmetry. For 107 bulk crystals with that warning, the HSE06 gaps were within 0.1 eV of VASP's. Its effect on the slabs is untested.", "warnings": ["The 4f electrons of Sm are held in the core, as for a trivalent atom, by pslibrary's PAW files with an added f projector that was set by agreement with VASP.", "Nothing tests how far the two crystals would react in time, or whether this interface could be grown. Other faces, endings or oxygen contents can give very different values."], "substrate": {"formula": "Ca3Ti2O7", "space_group": "Cmc2_1", "lattice_lengths_A": [19.41, 5.4, 5.436], "face": "(100)", "cells_in_the_ending": 1, "outer_planes_before_relaxing": "Ca₂O₂, Ti₂O₂ at 1.8 Å, O₂ at 2.2 Å", "on_the_relaxed_bare_face": "each element's outermost atom lies at a depth of 0.0 Å for O, 0.2 Å for Ca and 1.9 Å for Ti", "hse06_gap_eV": 4.03, "r2scan_rvv10_gap_without_spin_orbit_coupling_eV": 2.87, "spin_orbit_coupling_included": false, "bare_ionisation_energy_eV": 5.39, "bare_electron_affinity_eV": 1.36}, "film": {"formula": "SmSI", "space_group": "R-3m", "lattice_lengths_A": [4.557, 4.557, 32.732], "face": "(0001)", "cells_in_the_ending": 1, "outer_planes_before_relaxing": "I, Sm at 2.0 Å, S at 2.8 Å", "on_the_relaxed_bare_face": "each element's outermost atom lies at a depth of 0.0 Å for I, 2.0 Å for Sm and 2.8 Å for S", "note": "The lattice lengths are the unstrained crystal's, and the bare levels the strained film's.", "hse06_gap_eV": 3.18, "r2scan_rvv10_gap_without_spin_orbit_coupling_eV": 2.68, "spin_orbit_coupling_included": true, "bare_ionisation_energy_eV": 6.54, "bare_electron_affinity_eV": 3.36}, "fit": "5 cells of SmSI(0001) on 3 of Ca₃Ti₂O₇(100), with [10-10] along [011], in 88.1 Å² and 204 atoms; the film is strained by +0.9% and −2.9% in the plane and +1.2% along its normal", "values": {"valence_offset_eV": -1.12, "conduction_offset_eV": -1.98, "work_of_separation_J_per_m2": 0.27, "shortest_distance_across_A": 3.34, "interface_dipole_eV": 0.03, "alignment": "staggered (type II), with the lower conduction edge in SmSI and the higher valence edge in Ca₃Ti₂O₇"}, "standard_errors": {}, "definitions": {"valence_offset_eV": "The film's valence edge less the substrate's.", "conduction_offset_eV": "The film's conduction edge less the substrate's.", "work_of_separation_J_per_m2": "The energy to part the interface into two relaxed slabs, with the film still strained.", "shortest_distance_across_A": "The shortest distance between an atom of the substrate and one of the film.", "interface_dipole_eV": "How far joining raises the film's levels against the substrate's, from where a common vacuum level puts them."}, "search": ["the learned potential PET-MAD, with D3's dispersion, relaxed 32 placings, and has a work of separation of 0.45 J/m² for this one", "Ca₃Ti₂O₇ ends, before relaxing and in one cell of its face, in Ca₂O₂, Ti₂O₂ at 1.8 Å, O₂ at 2.2 Å", "SmSI ends, before relaxing and in one cell of its face, in I, Sm at 2.0 Å, S at 2.8 Å", "the potential has no spin, and was given Y in place of Sm"], "other_endings": [], "bonding": "shortest distance across 3.34 Å (I–O, the film's atom first); contacts within 1.17 times their covalent radii and 0.7 Å of both atoms' shortest: I–Ca 5.7 per nm² at 3.35–3.66 Å", "structure": {"cell_A": [[5.4, 5.436, 0.0], [-10.799, 5.436, 0.0], [0.0, 0.0, 51.84]], "symbols": "O O Ca Ca O O Ti Ti O O Ca Ca O O O O Ti Ti O O Ca Ca O O O O Ca Ca O O Ti Ti O O Ca Ca O O O O Ti Ti O O Ca Ca O O O O Ca Ca O O Ti Ti O O Ca Ca O O O O Ti Ti O O Ca Ca O O O O Ca Ca O O Ti Ti O O Ca Ca O O O O Ti Ti O O Ca Ca O O O O Ca Ca O O Ti Ti O O Ca Ca O O O O Ti Ti O O Ca Ca O O O O Ca Ca O O Ti Ti O O Ca Ca O O O O Ti Ti O O Ca Ca O O I Sm S S Sm I I Sm S S Sm I I Sm S S Sm I I Sm S S Sm I I Sm S S Sm I I Sm S S Sm I I Sm S S Sm I I Sm S S Sm I I Sm S S Sm I I Sm S S Sm I", "substrate_atoms": 144, "positions_from_the_learned_potential_A": [[-3.7, 8.22, 6.54], [-1.69, 5.5, 6.54], [-3.94, 5.89, 6.75], [-1.45, 8.62, 6.75], [-5.15, 9.96, 8.16], [-0.25, 7.24, 8.16], [-4.05, 8.41, 8.39], [-1.35, 5.7, 8.4], [-2.94, 6.73, 8.7], [-7.85, 4.01, 8.7], [-1.36, 8.17, 10.36], [-4.04, 5.44, 10.36], [-0.97, 5.73, 10.34], [-4.43, 8.44, 10.34], [-7.89, 4.06, 11.97], [-2.91, 6.78, 11.97], [-1.35, 5.66, 12.26], [-4.05, 8.38, 12.26], [-0.21, 7.2, 12.5], [-5.19, 9.92, 12.5], [-1.39, 8.56, 13.97], [-4.01, 5.84, 13.97], [-1.69, 5.54, 14.17], [-3.71, 8.26, 14.17], [-1.01, 8.26, 16.2], [-4.39, 5.54, 16.2], [-1.31, 5.84, 16.4], [-4.09, 8.56, 16.4], [-7.89, 4.49, 17.87], [-2.91, 7.2, 17.87], [-1.35, 8.38, 18.11], [-4.05, 5.66, 18.11], [-0.21, 6.78, 18.4], [-5.19, 9.5, 18.4], [-4.05, 8.17, 20.03], [-1.34, 5.44, 20.03], [-3.67, 5.73, 20.01], [-1.73, 8.45, 20.01], [-5.15, 9.45, 21.67], [-0.25, 6.73, 21.66], [-4.06, 5.71, 21.98], [-1.34, 8.42, 22.0], [-2.96, 7.25, 22.21], [-7.85, 4.53, 22.22], [-4.14, 8.62, 23.66], [-1.26, 5.9, 23.65], [-4.4, 5.52, 23.81], [-0.98, 8.22, 23.82], [1.7, 2.78, 6.54], [-7.09, 5.5, 6.54], [-9.34, 5.89, 6.75], [-6.85, 8.62, 6.75], [0.25, 4.52, 8.16], [-5.65, 7.24, 8.16], [1.35, 2.98, 8.39], [-6.75, 5.7, 8.4], [-8.34, 6.73, 8.7], [2.95, 4.01, 8.7], [-6.76, 8.17, 10.36], [-9.44, 5.44, 10.36], [-6.37, 5.73, 10.34], [0.97, 3.01, 10.34], [2.91, 4.06, 11.97], [-8.31, 6.78, 11.97], [-6.75, 5.66, 12.26], [1.35, 2.95, 12.26], [-5.61, 7.2, 12.5], [0.21, 4.49, 12.5], [-6.79, 8.56, 13.97], [-9.41, 5.84, 13.97], [-7.09, 5.54, 14.17], [1.69, 2.82, 14.17], [-6.41, 8.26, 16.2], [-9.79, 5.54, 16.2], [-6.71, 5.84, 16.4], [1.31, 3.12, 16.4], [2.91, 4.49, 17.87], [-8.31, 7.2, 17.87], [-6.75, 8.38, 18.11], [-9.45, 5.66, 18.11], [-5.61, 6.78, 18.4], [0.21, 4.06, 18.4], [1.34, 2.72, 20.02], [-6.74, 5.45, 20.03], [-9.07, 5.72, 20.01], [-7.13, 8.45, 20.01], [0.24, 4.01, 21.65], [-5.65, 6.73, 21.66], [-9.46, 5.7, 21.99], [-6.75, 8.42, 21.98], [-8.36, 7.24, 22.2], [2.96, 4.53, 22.21], [1.25, 3.18, 23.64], [-6.66, 5.9, 23.65], [-9.82, 5.51, 23.81], [-6.4, 8.21, 23.81], [-3.7, 2.78, 6.54], [3.7, 5.5, 6.54], [1.46, 5.89, 6.75], [-1.45, 3.18, 6.75], [-5.15, 4.52, 8.16], [-0.25, 1.8, 8.16], [-4.05, 2.98, 8.39], [4.05, 5.7, 8.4], [2.46, 6.73, 8.7], [-2.45, 4.01, 8.7], [-1.36, 2.73, 10.36], [1.36, 5.44, 10.36], [4.43, 5.73, 10.34], [-4.43, 3.01, 10.34], [-2.49, 4.06, 11.97], [2.49, 6.78, 11.97], [4.05, 5.66, 12.26], [-4.05, 2.95, 12.26], [-0.21, 1.77, 12.5], [-5.19, 4.49, 12.5], [-1.39, 3.12, 13.97], [1.39, 5.84, 13.97], [3.71, 5.54, 14.17], [-3.71, 2.82, 14.17], [-1.01, 2.82, 16.2], [1.01, 5.54, 16.2], [4.09, 5.84, 16.4], [-4.09, 3.12, 16.4], [-2.49, 4.49, 17.87], [-2.91, 1.77, 17.87], [-1.35, 2.95, 18.11], [1.35, 5.66, 18.11], [-0.21, 1.34, 18.4], [-5.19, 4.06, 18.4], [-4.07, 2.73, 20.03], [4.06, 5.45, 20.03], [1.73, 5.73, 20.01], [-1.74, 3.0, 20.01], [-5.15, 4.01, 21.67], [-0.26, 1.29, 21.67], [1.34, 5.7, 21.99], [-1.35, 2.99, 21.98], [-2.97, 1.81, 22.21], [-2.45, 4.53, 22.2], [-4.13, 3.2, 23.67], [4.13, 5.92, 23.66], [0.98, 5.49, 23.81], [-1.0, 2.79, 23.81], [-1.59, 3.36, 45.3], [-2.3, 5.92, 43.33], [0.2, 5.16, 42.59], [-2.26, 5.97, 40.59], [0.24, 5.21, 39.8], [-0.47, 7.77, 37.78], [-2.3, 5.92, 34.43], [0.23, 5.21, 32.4], [-0.51, 7.72, 31.62], [0.27, 5.26, 29.58], [-1.56, 3.42, 28.9], [-2.28, 5.98, 26.89], [-9.15, 5.54, 45.3], [0.94, 2.66, 43.33], [-7.36, 7.34, 42.59], [0.98, 2.71, 40.59], [-7.32, 7.39, 39.8], [2.77, 4.51, 37.78], [0.94, 2.66, 34.43], [-7.33, 7.39, 32.4], [2.73, 4.46, 31.62], [-7.3, 7.43, 29.6], [-9.12, 5.58, 28.91], [0.99, 2.7, 26.93], [2.73, 4.45, 45.3], [2.02, 7.0, 43.33], [-0.88, 0.81, 42.59], [2.06, 7.06, 40.59], [-0.84, 0.87, 39.8], [-1.55, 3.42, 37.78], [2.02, 7.01, 34.43], [-0.85, 0.86, 32.4], [-1.59, 3.37, 31.62], [-0.82, 0.92, 29.58], [2.77, 4.5, 28.91], [2.07, 7.08, 26.85], [-0.51, 7.71, 45.3], [-6.62, 4.83, 43.33], [-4.12, 4.08, 42.59], [-6.58, 4.88, 40.59], [-4.08, 4.13, 39.8], [-4.79, 6.68, 37.78], [-6.62, 4.83, 34.43], [-4.09, 4.12, 32.4], [-4.83, 6.63, 31.62], [-4.06, 4.18, 29.58], [-0.47, 7.76, 28.9], [-6.62, 4.89, 26.91], [-4.83, 6.62, 45.3], [-5.54, 9.18, 43.33], [-3.04, 8.42, 42.59], [-5.5, 9.23, 40.59], [-3.0, 8.48, 39.8], [-9.11, 5.6, 37.78], [-5.54, 9.18, 34.43], [-3.01, 8.47, 32.4], [-9.15, 5.55, 31.62], [-2.97, 8.51, 29.59], [-4.81, 6.69, 28.91], [-5.49, 9.23, 26.92]], "relaxed_positions_A": [[-3.7, 8.22, 6.54], [-1.69, 5.5, 6.54], [-3.94, 5.89, 6.75], [-1.45, 8.62, 6.75], [-5.15, 9.96, 8.16], [-0.25, 7.24, 8.16], [-4.05, 8.41, 8.39], [-1.35, 5.7, 8.4], [-2.94, 6.73, 8.7], [-7.85, 4.01, 8.7], [-1.36, 8.17, 10.36], [-4.04, 5.44, 10.36], [-0.97, 5.73, 10.34], [-4.43, 8.44, 10.34], [-7.89, 4.06, 11.97], [-2.91, 6.78, 11.97], [-1.35, 5.66, 12.26], [-4.05, 8.38, 12.26], [-0.21, 7.2, 12.5], [-5.19, 9.92, 12.5], [-1.39, 8.56, 13.97], [-4.01, 5.84, 13.97], [-1.69, 5.54, 14.17], [-3.71, 8.26, 14.17], [-1.01, 8.26, 16.2], [-4.39, 5.54, 16.2], [-1.31, 5.84, 16.4], [-4.09, 8.56, 16.4], [-7.89, 4.49, 17.87], [-2.91, 7.2, 17.87], [-1.35, 8.38, 18.11], [-4.05, 5.66, 18.11], [-0.21, 6.78, 18.4], [-5.19, 9.5, 18.4], [-4.06, 8.16, 20.01], [-1.33, 5.44, 20.01], [-3.66, 5.73, 20.03], [-1.73, 8.45, 20.04], [-5.15, 9.45, 21.67], [-0.24, 6.73, 21.67], [-4.04, 5.7, 21.98], [-1.35, 8.41, 21.98], [-2.95, 7.25, 22.21], [-7.85, 4.53, 22.22], [-4.14, 8.62, 23.62], [-1.24, 5.89, 23.62], [-4.4, 5.52, 23.84], [-0.99, 8.21, 23.84], [1.7, 2.78, 6.54], [-7.09, 5.5, 6.54], [-9.34, 5.89, 6.75], [-6.85, 8.62, 6.75], [0.25, 4.52, 8.16], [-5.65, 7.24, 8.16], [1.35, 2.98, 8.39], [-6.75, 5.7, 8.4], [-8.34, 6.73, 8.7], [2.95, 4.01, 8.7], [-6.76, 8.17, 10.36], [-9.44, 5.44, 10.36], [-6.37, 5.73, 10.34], [0.97, 3.01, 10.34], [2.91, 4.06, 11.97], [-8.31, 6.78, 11.97], [-6.75, 5.66, 12.26], [1.35, 2.95, 12.26], [-5.61, 7.2, 12.5], [0.21, 4.49, 12.5], [-6.79, 8.56, 13.97], [-9.41, 5.84, 13.97], [-7.09, 5.54, 14.17], [1.69, 2.82, 14.17], [-6.41, 8.26, 16.2], [-9.79, 5.54, 16.2], [-6.71, 5.84, 16.4], [1.31, 3.12, 16.4], [2.91, 4.49, 17.87], [-8.31, 7.2, 17.87], [-6.75, 8.38, 18.11], [-9.45, 5.66, 18.11], [-5.61, 6.78, 18.4], [0.21, 4.06, 18.4], [1.33, 2.72, 20.01], [-6.73, 5.44, 20.01], [-9.07, 5.72, 20.03], [-7.14, 8.45, 20.03], [0.24, 4.02, 21.66], [-5.64, 6.74, 21.66], [-9.45, 5.7, 21.98], [-6.75, 8.42, 21.97], [-8.35, 7.25, 22.2], [2.96, 4.53, 22.21], [1.25, 3.18, 23.6], [-6.66, 5.91, 23.61], [-9.8, 5.51, 23.84], [-6.41, 8.22, 23.83], [-3.7, 2.78, 6.54], [3.7, 5.5, 6.54], [1.46, 5.89, 6.75], [-1.45, 3.18, 6.75], [-5.15, 4.52, 8.16], [-0.25, 1.8, 8.16], [-4.05, 2.98, 8.39], [4.05, 5.7, 8.4], [2.46, 6.73, 8.7], [-2.45, 4.01, 8.7], [-1.36, 2.73, 10.36], [1.36, 5.44, 10.36], [4.43, 5.73, 10.34], [-4.43, 3.01, 10.34], [-2.49, 4.06, 11.97], [2.49, 6.78, 11.97], [4.05, 5.66, 12.26], [-4.05, 2.95, 12.26], [-0.21, 1.77, 12.5], [-5.19, 4.49, 12.5], [-1.39, 3.12, 13.97], [1.39, 5.84, 13.97], [3.71, 5.54, 14.17], [-3.71, 2.82, 14.17], [-1.01, 2.82, 16.2], [1.01, 5.54, 16.2], [4.09, 5.84, 16.4], [-4.09, 3.12, 16.4], [-2.49, 4.49, 17.87], [-2.91, 1.77, 17.87], [-1.35, 2.95, 18.11], [1.35, 5.66, 18.11], [-0.21, 1.34, 18.4], [-5.19, 4.06, 18.4], [-4.07, 2.72, 20.02], [4.07, 5.44, 20.01], [1.74, 5.73, 20.03], [-1.74, 3.0, 20.03], [-5.16, 4.02, 21.68], [-0.25, 1.3, 21.68], [1.36, 5.7, 21.97], [-1.35, 2.98, 21.97], [-2.96, 1.82, 22.22], [-2.45, 4.53, 22.21], [-4.14, 3.2, 23.63], [4.14, 5.91, 23.63], [1.01, 5.49, 23.83], [-1.01, 2.8, 23.83], [-1.6, 3.36, 45.42], [-2.31, 5.91, 43.45], [0.19, 5.16, 42.71], [-2.27, 5.96, 40.71], [0.23, 5.21, 39.92], [-0.48, 7.76, 37.9], [-2.31, 5.91, 34.55], [0.22, 5.21, 32.52], [-0.52, 7.71, 31.74], [0.26, 5.26, 29.67], [-1.57, 3.42, 28.88], [-2.3, 5.96, 26.87], [-9.16, 5.53, 45.42], [0.93, 2.65, 43.45], [-7.37, 7.33, 42.71], [0.97, 2.7, 40.71], [-7.33, 7.38, 39.92], [2.76, 4.5, 37.9], [0.93, 2.65, 34.55], [-7.34, 7.38, 32.52], [2.72, 4.45, 31.74], [-7.31, 7.43, 29.69], [-9.13, 5.58, 28.89], [0.97, 2.68, 26.9], [2.72, 4.44, 45.42], [2.01, 7.0, 43.45], [-0.89, 0.81, 42.71], [2.05, 7.05, 40.71], [-0.85, 0.86, 39.92], [-1.56, 3.42, 37.9], [2.01, 7.0, 34.55], [-0.86, 0.86, 32.52], [-1.6, 3.37, 31.74], [-0.82, 0.92, 29.68], [2.76, 4.5, 28.89], [2.05, 7.05, 26.84], [-0.52, 7.71, 45.42], [-6.63, 4.82, 43.45], [-4.13, 4.07, 42.71], [-6.59, 4.88, 40.71], [-4.09, 4.12, 39.92], [-4.8, 6.68, 37.9], [-6.63, 4.83, 34.55], [-4.1, 4.12, 32.52], [-4.84, 6.63, 31.74], [-4.06, 4.18, 29.67], [-0.48, 7.76, 28.87], [-6.61, 4.86, 26.88], [-4.84, 6.62, 45.42], [-5.55, 9.17, 43.45], [-3.05, 8.42, 42.71], [-5.51, 9.22, 40.71], [-3.01, 8.47, 39.92], [-9.12, 5.59, 37.9], [-5.55, 9.18, 34.55], [-3.02, 8.47, 32.52], [-9.16, 5.54, 31.74], [-2.97, 8.51, 29.68], [-4.82, 6.69, 28.88], [-5.52, 9.22, 26.89]], "largest_force_eV_per_A": 0.055}, "run_times": ["structure search with the learned potential PET-MAD and D3 (204 atoms): 558 s on 16 vCPUs (AMD EPYC).", "r²SCAN+rVV10 potentials and edges of a bulk crystal in our DFT code, 2 runs (6 to 24 atoms): 8 to 9 s each on 16 vCPUs (AMD EPYC).", "HSE06 band edges of a bulk crystal in our DFT code (24 atoms): 19 s on 60 vCPUs (AMD EPYC).", "HSE06 band edges of a bulk crystal in our DFT code (6 atoms): 45 s on 16 vCPUs (AMD EPYC).", "r²SCAN+rVV10 relaxation of a slab in our DFT code, 3 runs (60 to 204 atoms): 72 to 2,028 s each on 16 vCPUs (AMD EPYC, Intel Xeon).", "r²SCAN+rVV10 single point of a slab in our DFT code, 3 runs (60 to 204 atoms): 76 to 523 s each on 16 vCPUs (Intel Xeon)."]}